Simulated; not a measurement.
{"subject": "Diffusion of O as an interstitial along the coincidence interface of tetragonal MoSi2(110) with Si-terminated 3C-SiC(111)", "series": ["Interstitials diffusing along the coincidence interface of tetragonal MoSi2(110) with Si-terminated 3C-SiC(111), in which the moving element changes", "Diffusion of O as an interstitial along interfaces of MoSi2 (C11b), in which the liner or cap changes"], "method": "Plane-wave PAW r²SCAN, at a cutoff of 540 eV, with no spin–orbit coupling, zero-point energy, tunnelling or entropy. The periodic cell has 144 sites and one defect, 9.0 Å from its images. Its size is fixed, as are the atoms at its second interface, 13.5 Å away through the MoSi2 and 10.5 Å on the other side. The perfect crystal's cell has 81 sites, and meshes that are about as dense. The perfect crystal's lowest form was also relaxed in r²SCAN in a cell of 432 sites. That changes its lowest energy by -0.08 eV in r²SCAN, -0.08 eV in PBEsol and -0.08 eV in RPBE, and the segregation energies count from there. The perfect crystal's barriers are still the smaller cell's. A learned potential proposed the defect's forms and the hops between them, some of several atoms at once, from 4.5 Å into the MoSi2, where heights are negative, to 1.0 Å beyond the interface. The guest wasn't tried on the sites of the SiC or inside that, where it may lie lower. An optimiser of ours then relaxed on r²SCAN's forces the forms that might be lowest, and the forms and saddles of the lowest routes, aiming at 0.03 eV/Å, on 6 k-points and with a Gaussian smearing of 0.25 eV. Those runs had no spin. For some lesser hop it found only a path that stays under the route's top, and no saddle. Hops in which atoms pass from site to site in a ring round the cell, or that take an antisite about half its width from the rest of the defect, were left out. Each relaxed hop was traced from end to end, in steps that move no atom by more than about 1 Å, so a short one may have no points but its ends and its top. No frequencies were calculated. Each energy is a single point on 35 k-points, with a search for lower electronic states, extrapolated from a smearing of 0.15 eV. There the program solves a few k-points and interpolates to the rest, and the search's trials take a coarser mesh. The other methods are such single points on r²SCAN's deciding structures, on 35 k-points, scaled to their own volume of MoSi2: PBEsol (510 eV, lengths × 0.9978) and RPBE (510 eV, lengths × 1.0101). Lengths, charges and moments are r²SCAN's. A route is a chain of hops that carries O on without end, at least partly along the named direction, and its migration barrier is its highest point over that defect's lowest form. Each migration barrier counts from the lowest state in its own cell, so where the interface binds the mover it can have a higher one than the crystal and still carry more.", "known_errors": "In random cases without a gap, a second search, twice as hard and on another potential, changed the easiest direction's value by 0.03 eV on average (2% of the mean value), and by over 0.1 eV in 4 of 32, and the other direction's by 0.02 eV on average (1% of the mean value), and by over 0.1 eV in 3 of 32. In tests, mostly of metals' grain boundaries, a new search in a cell of about twice the area changed the easiest direction's value by 0.15 eV on average (8% of the mean value), and by over 0.1 eV in 7 of 12, and the other direction's by 0.13 eV on average (6% of the mean value), and by over 0.1 eV in 3 of 11. One ordered boundary or interface at 0 K isn't a real one, which is more disordered and has many routes. In MoSi2 and WSi2 a defect's energy can converge slowly with the cell's size. So a weak binding's sign may differ at a lower coverage. ", "lab_check": "This sort missed its lab check, of activation energies along wires' interfaces. Differences between liners or caps were off by 0.39 eV, or 128% of their measured size. Real liners and caps are often amorphous, and ours are crystals.", "clean_interface": {"method": "r²SCAN", "surface_cells_of_wire_and_partner": [4, 9], "angle_between_their_shortest_lattice_vectors_deg": 0.1, "wire_strain_percent": 0, "partner_principal_strains_percent": [-2.0, -2.3], "wire_thickness_A": 13.5, "partner_thickness_A": 10.5, "wire_atoms_in_a_full_layer": 12, "wire_atoms_added_at_the_interface": 0, "wires_outer_layers": [{"atoms": 12, "spacing_from_the_partners_first_layer_A": 2.42}], "pairs_across_the_interface": {"Mo-C": {"shortest_A": 3.04}, "Mo-Si": {"shortest_A": 2.52, "within_3.18_A": {"pairs_per_nm2": 9.9, "mean_A": 2.78}}, "Si-C": {"shortest_A": 3.09}, "Si-Si": {"shortest_A": 2.34, "within_2.66_A": {"pairs_per_nm2": 2.8, "mean_A": 2.4}}}, "work_of_separation_J_m2": 3.28, "work_of_parting_one_layer_within_the_wire_J_m2": 4.05, "found_by": "learned potentials' searches over translations and the number of the wire's formula units, with the lowest forms relaxed in r²SCAN. The orientation and termination were chosen, and the interface was kept sharp."}, "in_the_perfect_crystal": [{"defect": "O as an interstitial", "searched": {"PET-MAD": {"starts": 34, "forms": 5, "paths": 188}, "r²SCAN": {"forms": 4, "paths": 18, "further_tops_looked_at": 24}}, "forms": [{"form": "A", "O": {"neighbours_A": {"Si": [1.79, 1.79], "Mo": [2.04, 2.04]}, "next_atom_beyond_those_A": 2.54, "Voronoi_volume_A3": 8.7, "Bader_charge_e": -1.67}, "over_the_lowest_form_eV": {"r²SCAN": 0.0}}, {"form": "B", "O": {"neighbours_A": {"Si": [1.6, 1.74], "Mo": [1.98]}, "next_atom_beyond_those_A": 2.5, "Voronoi_volume_A3": 9.4, "Bader_charge_e": -1.72}, "over_the_lowest_form_eV": {"r²SCAN": 0.14}}], "main_hops": [{"hop": 1, "between_forms": ["B", "B"], "atoms_that_move_A": [["O", 0.9]], "O_at_the_top": {"neighbours_A": {"Si": [1.62, 1.92, 1.95], "Mo": [1.99]}, "next_atom_beyond_those_A": 2.79, "Voronoi_volume_A3": 9.2, "Bader_charge_e": -1.74}, "top_over_its_two_ends_eV": {"r²SCAN": [0.05, 0.05]}, "top_over_the_lowest_form_eV": {"r²SCAN": 0.18}}, {"hop": 2, "between_forms": ["B", "A"], "atoms_that_move_A": [["O", 1.44]], "O_at_the_top": {"neighbours_A": {"Si": [1.83, 1.83, 1.88], "Mo": [2.02]}, "next_atom_beyond_those_A": 2.55, "Voronoi_volume_A3": 9.0, "Bader_charge_e": -1.74}, "top_over_its_two_ends_eV": {"r²SCAN": [0.72, 0.86]}, "top_over_the_lowest_form_eV": {"r²SCAN": 0.86}}], "lowest_route_in_any_direction": {"hops_in_a_repeat": 3, "repeat_A": 3.2, "highest_hop": 2, "migration_barrier_eV": {"r²SCAN": 0.86, "PBEsol": 0.87, "RPBE": 0.82}}}], "at_the_interface": [{"defect": "O as an interstitial", "searched": {"PET-MAD": {"starts": 224, "forms": 69, "paths": 274}, "r²SCAN": {"forms": 9, "paths": 6, "further_tops_looked_at": 16}}, "forms": [{"form": "A", "O": {"height_A": -0.08, "neighbours_A": {"Si": [1.65, 1.66]}, "next_atom_beyond_those_A": 2.19, "Voronoi_volume_A3": 11.0, "Bader_charge_e": -1.69}, "over_the_lowest_form_eV": {"r²SCAN": 0.0}}, {"form": "B", "O": {"height_A": -0.15, "neighbours_A": {"Si": [1.66, 1.68]}, "next_atom_beyond_those_A": 2.15, "Voronoi_volume_A3": 10.5, "Bader_charge_e": -1.69}, "over_the_lowest_form_eV": {"r²SCAN": 0.24}}, {"form": "C", "O": {"height_A": -0.14, "neighbours_A": {"Si": [1.65, 1.68]}, "next_atom_beyond_those_A": 2.15, "Voronoi_volume_A3": 10.7, "Bader_charge_e": -1.7}, "over_the_lowest_form_eV": {"r²SCAN": 0.55}}, {"form": "D", "O": {"height_A": -0.13, "neighbours_A": {"Si": [1.67, 1.7]}, "next_atom_beyond_those_A": 2.12, "Voronoi_volume_A3": 10.4, "Bader_charge_e": -1.69}, "over_the_lowest_form_eV": {"r²SCAN": 0.75}}, {"form": "E", "O": {"height_A": -0.18, "neighbours_A": {"Si": [1.68, 1.87, 2.0], "Mo": [2.09]}, "next_atom_beyond_those_A": 2.69, "Voronoi_volume_A3": 10.5, "Bader_charge_e": -1.7}, "over_the_lowest_form_eV": {"r²SCAN": 0.91}}], "main_hops": [{"hop": 1, "between_forms": ["B", "D"], "atoms_that_move_A": [["O", 2.12]], "O_at_the_top": {"height_A": 0.08, "neighbours_A": {"Si": [1.66, 1.97, 1.99]}, "next_atom_beyond_those_A": 2.31, "Voronoi_volume_A3": 9.9, "Bader_charge_e": -1.69}, "top_over_its_two_ends_eV": {"r²SCAN": [1.68, 1.17]}, "top_over_the_lowest_form_eV": {"r²SCAN": 1.92}}, {"hop": 2, "between_forms": ["D", "E"], "atoms_that_move_A": [["O", 3.58]], "O_at_the_top": {"height_A": -0.08, "neighbours_A": {"Si": [1.71, 1.85]}, "next_atom_beyond_those_A": 2.22, "Voronoi_volume_A3": 9.6, "Bader_charge_e": -1.66}, "top_over_its_two_ends_eV": {"r²SCAN": [1.23, 1.07]}, "top_over_the_lowest_form_eV": {"r²SCAN": 1.98}}, {"hop": 3, "between_forms": ["E", "A"], "atoms_that_move_A": [["O", 3.48]], "O_at_the_top": {"height_A": -0.43, "neighbours_A": {"Si": [1.74, 1.83, 2.2], "Mo": [2.15]}, "next_atom_beyond_those_A": 2.63, "Voronoi_volume_A3": 9.8, "Bader_charge_e": -1.64, "moment_muB": 0.06}, "top_over_its_two_ends_eV": {"r²SCAN": [1.09, 2.0]}, "top_over_the_lowest_form_eV": {"r²SCAN": 2.0}}, {"hop": 4, "between_forms": ["C", "A"], "atoms_that_move_A": [["O", 2.52]], "O_at_the_top": {"height_A": -0.54, "neighbours_A": {"Si": [1.72, 1.81]}, "next_atom_beyond_those_A": 2.32, "Voronoi_volume_A3": 10.3, "Bader_charge_e": -1.64, "moment_muB": 0.05}, "top_over_its_two_ends_eV": {"r²SCAN": [1.48, 2.03]}, "top_over_the_lowest_form_eV": {"r²SCAN": 2.03}}], "lowest_route_along_[-111]": {"hops_in_a_repeat": 6, "repeat_A": {"[-111]": 4.54, "the normal to [-111]": 7.84}, "highest_hop": 4, "migration_barrier_eV": {"r²SCAN": 2.03, "PBEsol": 1.86, "RPBE": 1.88}}, "lowest_route_along_the_normal_to_[-111]": {"hops_in_a_repeat": 6, "repeat_A": {"[-111]": 4.54, "the normal to [-111]": 7.84}, "highest_hop": 4, "migration_barrier_eV": {"r²SCAN": 2.03, "PBEsol": 1.86, "RPBE": 1.88}}}], "result": {"in the perfect crystal": {"migration_barrier_eV": {"r²SCAN": 0.86, "PBEsol": 0.87, "RPBE": 0.82}}, "along [-111]": {"migration_barrier_eV": {"r²SCAN": 2.03, "PBEsol": 1.86, "RPBE": 1.88}}, "along the normal to [-111]": {"migration_barrier_eV": {"r²SCAN": 2.03, "PBEsol": 1.86, "RPBE": 1.88}}, "segregation_energy_eV_negative_if_bound": {"r²SCAN": -4.56, "PBEsol": -4.03, "RPBE": -4.05}, "easiest_top_over_the_lowest_state_in_the_perfect_crystal_eV": {"r²SCAN": -2.53, "PBEsol": -2.17, "RPBE": -2.16}, "easiest_direction_less_the_perfect_crystal_eV": {"r²SCAN": 1.17, "PBEsol": 0.99, "RPBE": 1.07}, "agreement": "The methods agree on the sign. In r²SCAN, PBEsol and RPBE the migration barrier is higher along the interface. They span 0.18 eV, or 15% of the largest.", "with_the_segregation_energy_counted": {"about": "That difference plus the segregation energy is the change in the activation energy of the flux that this defect carries, while it's dilute and in equilibrium with the perfect crystal. A strongly bound one soon fills its sites, and then gains less. Another defect may carry more.", "easiest_direction_less_the_perfect_crystal_eV": {"r²SCAN": -3.39, "PBEsol": -3.04, "RPBE": -2.98}, "agreement": "The methods agree on the sign. In r²SCAN, PBEsol and RPBE that flux has a lower activation energy along the interface. They span 0.41 eV, or 12% of the largest."}, "log10_rates": {"about": "The common logarithm of (kT/h) exp(−E/kT), per second, with that migration barrier as E. The prefactor is assumed, and entropies and correlation are left out, so it may be off by a few powers of ten. It's for a defect that is already there.", "at_100_C": {"easiest direction": {"r²SCAN": -14.5, "PBEsol": -12.2, "RPBE": -12.5, "spread": 2.3}, "perfect crystal": {"r²SCAN": 1.3, "PBEsol": 1.1, "RPBE": 1.8, "spread": 0.7}}, "at_400_C": {"easiest direction": {"r²SCAN": -2.1, "PBEsol": -0.8, "RPBE": -0.9, "spread": 1.3}, "perfect crystal": {"r²SCAN": 6.7, "PBEsol": 6.6, "RPBE": 7.0, "spread": 0.4}}}}, "structures": {"of": "O as an interstitial, at the interface, relaxed in r²SCAN", "cell_A": [[9.0347, 0.0, 0.0], [4.4959, 7.8367, 0.0], [-0.4958, 0.0552, 24.0466]], "interface_at_z_A": 12.02, "symbols": "Mo Si Si Mo Si Si Mo Si Si Mo Si Si Si Si Si Si Si Si Si Si Si C C C C C C C C C Mo Si Si Mo Si Si Mo Si Si Mo Si Si Mo Si Si Mo Si Si Mo Si Si Mo Si Si Mo Si Si Mo Si Si Mo Si Si Mo Si Si Mo Si Si Mo Si Si Mo Si Si Mo Si Si Mo Si Si Mo Si Si Mo Si Si Mo Si Si Si Si Si Si Si Si Si Si Si C C C C C C C C C Si Si Si Si Si Si Si Si Si C C C C C C C C C Si Si Si Si Si Si Si Si Si C C C C C C C C C O", "lowest_form_A": [[0.6, 0.37, 23.58], [2.88, 1.68, 23.28], [9.58, 2.96, 23.5], [5.13, 0.35, 23.55], [7.33, 1.66, 23.64], [5.14, 2.99, 23.62], [2.84, 4.3, 23.55], [5.07, 5.56, 23.64], [11.91, 6.91, 23.2], [7.38, 4.29, 23.73], [9.64, 5.6, 23.67], [7.32, 6.86, 23.5], [4.45, 2.6, 20.82], [7.48, 7.83, 20.81], [5.95, 5.2, 20.93], [1.46, 2.62, 20.82], [4.48, 7.85, 20.84], [2.94, 5.21, 20.77], [7.46, 2.6, 20.94], [10.46, 7.82, 20.77], [8.96, 5.22, 20.91], [2.94, 1.72, 21.39], [5.98, 6.99, 21.56], [4.38, 4.33, 21.5], [9.02, 1.74, 21.56], [11.99, 6.96, 21.32], [10.52, 4.35, 21.49], [5.92, 1.68, 21.5], [8.99, 6.99, 21.49], [7.46, 4.34, 21.49], [6.73, 6.19, 1.8], [8.99, 7.51, 1.72], [2.21, 0.96, 1.69], [11.25, 6.19, 1.79], [4.48, 7.51, 1.7], [6.72, 0.93, 1.76], [4.47, 2.27, 1.77], [6.74, 3.58, 1.82], [4.43, 4.88, 1.76], [9.0, 2.27, 1.8], [2.23, 3.57, 1.72], [8.99, 4.88, 1.81], [7.86, 4.23, 4.05], [10.13, 5.55, 4.0], [7.84, 6.84, 4.01], [3.34, 4.23, 4.02], [5.61, 5.55, 4.01], [12.36, 6.84, 4.01], [5.61, 0.32, 4.02], [7.88, 1.63, 4.01], [5.59, 2.92, 4.01], [1.1, 0.31, 4.02], [3.36, 1.62, 3.99], [10.12, 2.92, 4.01], [9.0, 2.28, 6.28], [2.22, 3.59, 6.28], [8.98, 4.88, 6.29], [4.48, 2.28, 6.25], [6.75, 3.59, 6.29], [4.46, 4.88, 6.27], [11.24, 6.2, 6.25], [4.47, 7.51, 6.26], [6.74, 0.97, 6.26], [6.72, 6.2, 6.27], [8.99, 7.5, 6.26], [2.21, 0.96, 6.25], [1.08, 0.32, 8.51], [3.34, 1.64, 8.47], [10.1, 2.92, 8.59], [5.61, 0.32, 8.47], [7.89, 1.63, 8.56], [5.62, 2.94, 8.5], [3.33, 4.25, 8.49], [5.62, 5.54, 8.54], [12.32, 6.85, 8.49], [7.87, 4.24, 8.56], [10.12, 5.54, 8.59], [7.85, 6.84, 8.53], [6.74, 6.21, 10.77], [8.99, 7.54, 10.74], [2.31, 0.98, 10.7], [11.26, 6.21, 10.72], [4.5, 7.23, 10.61], [6.62, 0.99, 10.69], [4.47, 2.31, 10.58], [6.73, 3.58, 10.83], [4.47, 4.83, 10.77], [9.04, 2.27, 10.86], [2.24, 3.58, 10.81], [9.01, 4.89, 10.98], [8.97, 5.18, 13.3], [7.53, 2.64, 13.3], [10.5, 7.77, 13.2], [6.01, 5.27, 13.23], [4.46, 2.56, 13.11], [7.39, 7.74, 13.2], [2.92, 5.25, 13.21], [1.38, 2.61, 13.27], [4.44, 7.88, 13.56], [7.47, 4.36, 13.97], [5.99, 1.71, 13.82], [8.96, 6.95, 13.85], [4.46, 4.34, 13.8], [2.93, 1.7, 13.8], [5.93, 6.96, 14.02], [10.49, 4.34, 13.93], [8.98, 1.78, 14.08], [11.98, 6.95, 13.98], [8.96, 6.95, 15.77], [7.47, 4.34, 15.83], [5.98, 1.72, 15.75], [5.96, 6.95, 15.87], [4.46, 4.34, 15.73], [2.95, 1.72, 15.72], [11.97, 6.95, 15.85], [10.48, 4.34, 15.8], [8.98, 1.76, 15.91], [7.47, 6.08, 16.47], [5.96, 3.46, 16.42], [4.46, 0.86, 16.37], [4.45, 6.07, 16.45], [2.96, 3.46, 16.38], [1.47, 0.87, 16.46], [10.45, 6.08, 16.43], [8.97, 3.5, 16.5], [7.47, 0.86, 16.47], [4.46, 0.86, 18.27], [7.46, 6.07, 18.36], [5.96, 3.47, 18.34], [1.47, 0.87, 18.32], [4.45, 6.08, 18.33], [2.96, 3.46, 18.28], [7.47, 0.86, 18.34], [10.46, 6.08, 18.31], [8.96, 3.49, 18.37], [7.46, 7.82, 18.94], [5.94, 5.21, 19.0], [4.46, 2.6, 18.93], [4.46, 7.83, 18.95], [2.94, 5.2, 18.9], [1.44, 2.61, 18.95], [10.46, 7.82, 18.91], [8.97, 5.22, 19.01], [7.46, 2.59, 19.01], [13.47, 8.22, 11.95]], "top_of_the_easiest_route_A": [[0.6, 0.37, 23.58], [2.88, 1.68, 23.28], [9.58, 2.96, 23.5], [5.13, 0.35, 23.55], [7.33, 1.66, 23.64], [5.14, 2.99, 23.62], [2.84, 4.3, 23.55], [5.07, 5.56, 23.64], [11.91, 6.91, 23.2], [7.38, 4.29, 23.73], [9.64, 5.6, 23.67], [7.32, 6.86, 23.5], [4.45, 2.6, 20.82], [7.48, 7.83, 20.81], [5.95, 5.2, 20.93], [1.46, 2.62, 20.82], [4.48, 7.85, 20.84], [2.94, 5.21, 20.77], [7.46, 2.6, 20.94], [10.46, 7.82, 20.77], [8.96, 5.22, 20.91], [2.94, 1.72, 21.39], [5.98, 6.99, 21.56], [4.38, 4.33, 21.5], [9.02, 1.74, 21.56], [11.99, 6.96, 21.32], [10.52, 4.35, 21.49], [5.92, 1.68, 21.5], [8.99, 6.99, 21.49], [7.46, 4.34, 21.49], [6.72, 6.21, 1.8], [8.98, 7.54, 1.72], [2.2, 0.98, 1.69], [11.24, 6.22, 1.8], [4.48, 7.53, 1.7], [6.72, 0.96, 1.76], [4.47, 2.29, 1.78], [6.73, 3.6, 1.82], [4.43, 4.91, 1.76], [8.99, 2.29, 1.8], [2.23, 3.6, 1.72], [8.98, 4.91, 1.81], [7.86, 4.28, 4.06], [10.13, 5.6, 4.01], [7.83, 6.88, 4.01], [3.34, 4.27, 4.03], [5.6, 5.59, 4.01], [12.35, 6.88, 4.01], [5.6, 0.36, 4.03], [7.87, 1.67, 4.01], [5.58, 2.96, 4.01], [1.09, 0.36, 4.03], [3.35, 1.67, 4.0], [10.11, 2.96, 4.01], [8.99, 2.34, 6.29], [2.21, 3.66, 6.27], [8.97, 4.95, 6.29], [4.47, 2.34, 6.27], [6.74, 3.66, 6.28], [4.44, 4.95, 6.26], [11.23, 6.26, 6.28], [4.46, 7.57, 6.27], [6.72, 1.02, 6.26], [6.71, 6.26, 6.3], [8.98, 7.56, 6.26], [2.19, 1.03, 6.25], [1.06, 0.39, 8.57], [3.32, 1.71, 8.48], [10.1, 3.02, 8.57], [5.6, 0.4, 8.49], [7.9, 1.72, 8.48], [5.58, 3.05, 8.49], [3.32, 4.32, 8.5], [5.61, 5.64, 8.54], [12.34, 6.91, 8.55], [7.86, 4.34, 8.58], [10.12, 5.64, 8.59], [7.84, 6.92, 8.57], [6.73, 6.32, 10.84], [9.04, 7.67, 10.84], [2.24, 1.1, 10.74], [11.26, 6.26, 10.77], [4.56, 7.45, 10.8], [6.6, 1.38, 10.48], [4.44, 2.41, 10.6], [6.71, 3.75, 10.88], [4.44, 4.94, 10.72], [9.02, 2.39, 10.81], [2.22, 3.69, 10.79], [9.02, 4.97, 10.95], [8.98, 5.13, 13.31], [7.51, 2.6, 13.3], [10.43, 7.7, 13.27], [6.03, 5.21, 13.26], [4.44, 2.54, 13.12], [7.41, 7.67, 13.23], [2.91, 5.19, 13.2], [1.39, 2.54, 13.2], [4.46, 7.74, 13.45], [7.48, 4.3, 13.98], [5.98, 1.66, 13.81], [8.94, 6.87, 13.93], [4.46, 4.3, 13.81], [2.93, 1.64, 13.79], [5.95, 6.89, 14.04], [10.49, 4.26, 13.91], [8.97, 1.66, 13.95], [11.97, 6.89, 13.95], [8.95, 6.9, 15.81], [7.47, 4.3, 15.84], [5.98, 1.68, 15.75], [5.96, 6.91, 15.88], [4.46, 4.31, 15.74], [2.95, 1.68, 15.72], [11.98, 6.9, 15.84], [10.48, 4.28, 15.79], [8.98, 1.69, 15.84], [7.46, 6.03, 16.49], [5.96, 3.42, 16.42], [4.46, 0.82, 16.38], [4.45, 6.03, 16.45], [2.96, 3.42, 16.38], [1.46, 0.83, 16.44], [10.46, 6.03, 16.43], [8.97, 3.43, 16.46], [7.47, 0.82, 16.44], [4.46, 0.84, 18.28], [7.46, 6.04, 18.37], [5.96, 3.45, 18.34], [1.46, 0.85, 18.32], [4.45, 6.06, 18.33], [2.96, 3.44, 18.28], [7.48, 0.84, 18.32], [10.46, 6.05, 18.31], [8.96, 3.45, 18.36], [7.46, 7.8, 18.94], [5.94, 5.19, 19.01], [4.46, 2.58, 18.93], [4.46, 7.81, 18.94], [2.94, 5.18, 18.9], [1.44, 2.59, 18.94], [10.46, 7.8, 18.9], [8.98, 5.19, 19.0], [7.46, 2.56, 19.0], [7.64, 0.45, 11.48]]}, "run_times": ["search for forms and paths on the learned potential PET-MAD, 2 runs (82 to 145 atoms): 64 to 2,069 s each on 16 vCPUs (AMD EPYC, Intel Xeon).", "r²SCAN relaxations of forms, paths and saddles in the DFT code, 57 runs (82 to 145 atoms): 63 to 4,019 s each on 8 vCPUs (AMD EPYC, AMD EPYC 9755, Intel Xeon).", "search for forms and paths on the learned potential PET-MAD, 38 runs (82 to 145 atoms): 1 to 1,759 s each on 8 vCPUs (AMD EPYC, AMD EPYC 9755, Intel Xeon).", "r²SCAN single point, with a search for lower electronic states, in the DFT code, 12 runs (144 to 433 atoms): 35 to 83 s each on one H100.", "PBEsol stresses of the perfect crystal, for its lattice, in the DFT code (3 atoms): 20 s on 16 vCPUs (AMD EPYC).", "PBEsol single point, with a search for lower electronic states, in the DFT code, 6 runs (144 to 433 atoms): 21 to 42 s each on one H100.", "RPBE stresses of the perfect crystal, for its lattice, in the DFT code (3 atoms): 19 s on 16 vCPUs (AMD EPYC).", "RPBE single point, with a search for lower electronic states, in the DFT code, 6 runs (144 to 433 atoms): 23 to 42 s each on one H100.", "r²SCAN relaxations of forms, paths and saddles in the DFT code, 3 runs (82 atoms): 1,279 to 2,006 s each on 32 vCPUs (AMD EPYC 9755).", "r²SCAN single point, with a search for lower electronic states, in the DFT code, 6 runs (81 to 82 atoms): 327 to 573 s each on 8 vCPUs (AMD EPYC, Intel Xeon).", "PBEsol single point, with a search for lower electronic states, in the DFT code, 4 runs (81 to 82 atoms): 200 to 253 s each on 8 vCPUs (AMD EPYC, Intel Xeon).", "RPBE single point, with a search for lower electronic states, in the DFT code, 4 runs (81 to 82 atoms): 152 to 261 s each on 8 vCPUs (AMD EPYC, Intel Xeon).", "r²SCAN relaxation (82 atoms): 105 s on 8 vCPUs (AMD EPYC).", "rev-vdW-DF2 stresses of the perfect crystal, for its lattice, in the DFT code (3 atoms): 36 s on 16 vCPUs (Intel Xeon).", "rev-vdW-DF2 single point, with a search for lower electronic states, in the DFT code, 2 runs (81 to 82 atoms): 183 to 313 s each on 8 vCPUs (AMD EPYC, Intel Xeon).", "r²SCAN relaxation (433 atoms): 20 s on one H100.", "rev-vdW-DF2 single point, with a search for lower electronic states, in the DFT code, 2 runs (432 to 433 atoms): 29 to 45 s each on one H100."]}